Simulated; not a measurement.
{"film": "amorphous In–Sn oxide (In:Sn = 5:1)", "defect": "an oxygen vacancy", "series": "Oxygen vacancies in amorphous In–Sn oxide (In:Sn = 5:1), from site to site", "method": "Plane-wave PAW DFT in our DFT code, at the one k-point (¼, ¼, ¼) and at the film's own fixed lattice. r²SCAN found the structures, with the middle of a smooth cutoff at 330 eV in the searches and then at 540 eV. HSE06, DD-PBE0 and HISS are single points at those structures, at 510 eV. DD-PBE0 has 1/ε∞ = 0.242 of exact exchange, by the film's calculated ε∞, and HISS is a double range-separated hybrid. An even number of electrons was relaxed without spin, and then tested for a lower magnetic state in r²SCAN, but in the hybrids only at saddles with a narrow gap. \"HSE06, relaxed\" is no single point, but has each structure converged again in HSE06. At each charge DFT relaxed starting structures about the site, and for a full shell that stayed there a learned potential proposed more. The lowest form at the site was taken, which needn't be the lowest in the cell. Where hops were searched, it then settled, step by step, into any lower minimum that it reaches with its electrons kept, either over less than 0.2 eV or, if that minimum is no hop away, by a way no higher than its lowest hop. Values are for the settled form unless they say otherwise. A vacancy lies at that O site of the perfect film which is left over when all O are matched to those by the least movement, so it can move while trapped electrons stay on some of the same metals. An ionised one often settles at another site, and its main level then includes that move. Annealing, which wasn't done, would let an ionised one find lower sites and the glass close up further about it, and so raise its levels. Where no other start held two electrons, some moved metals or an O by 1 to 3 Å to make room for them, and how fast such a form arises is unknown. A hop moves an O or H by over 1.5 Å to another site, or changes what an H is bonded to. It keeps any trapped electrons at every minimum and saddle on its way, and in r²SCAN has a barrier back of at least 0.15 eV. Its barrier is r²SCAN's highest saddle over the start, with no zero-point energy or correction for images. Where it has several, those within 0.1 eV of that one were tested too, and some lower ones, as where its prefactor is large. Its rate adds the waiting time over any of them that lengthens the wait by a quarter or more in some method. An untested one may still be the slowest. A rate is along that one way, and counts no time in any minimum but the start. A hop's end may fall further. A single hop may be undone, so these aren't the activation energies of diffusion. Climbing-image nudged elastic bands (NEBs) ran towards the likeliest neighbouring minima. A saddle was sought at each hump, and any that converged was relaxed down both sides, until saddles, or NEBs with no hump, joined the two ends, or a few rounds had run. The lowest hops found are given, with each sort of end in turn. Rates are from harmonic transition-state theory with quantum modes and no thermal expansion, times Skodje and Truhlar's tunnelling factor for a parabolic barrier. A prefactor is one saddle's rate divided by exp(−barrier/kT), so it includes the zero-point energy, which the barrier leaves out. Every method's rate has r²SCAN's prefactor, in which any other mode within 15 cm⁻¹ of zero counts as 15. The modes are the whole cell's, at the lower cutoff. Structures and charges are r²SCAN's. A metal counts as bonded to O and to H within 2.65 and 2.45 Å for In and 2.6 and 2.35 Å for Sn. A bond to O is broken or made if it passes that by 0.15 Å on both sides. Coordinates are in Å from the O, the vacant site, the H or the middle of two H.", "film's_making": "The film is modelled by 6 cubic and periodic cells of 155 atoms, with no surface and no hydrogen of their own. They're fully oxidised (In at +3, Sn at +4), so no cation dopes them, and they have no carriers. A learned potential cooled each from a melt, at 30 K/ps from 1,900 to 700 K, at no pressure. Its cations began mixed at random, and cells so small can't show whether they would separate. 3 more of this film's cells were dropped for beginning to crystallise. r²SCAN relaxed the cells to zero pressure, though a cube keeps a shear stress, mostly of 1 to 2 GPa, and aged them: it put a vacancy (neutral, and +2) or a proton at each O, or a hydride beside each metal atom, relaxed, undid that and relaxed again, and kept forms that were over 0.04 eV lower with no O–O or metal–metal bond. A wider search can still find lower ones. A sputtered or ALD film isn't made so, and its structure may differ.", "known_errors": "A random sample of defects was repeated, across some tens of amorphous oxides of In or Sn with various other cations. At the same structures, 55 r²SCAN barriers differed in VASP by 0.04 eV (root mean square; 5% of their mean). Against the RPA at the same structures, 227 barriers differed by 14% of their mean in r²SCAN, 8% in HSE06, 7% in DD-PBE0 and 18% in HISS (root mean squares). On average r²SCAN's were 7% lower, and HISS's 7% higher. The following tests are of the same methods in amorphous In–Ga–Zn oxides, and not in this film. At 34 sites r²SCAN's search was repeated with twice the effort and another seed. Of their 50 lowest barriers, 37 stayed within 0.05 eV. The rest moved by a median of 24%, and three several-fold, mostly as the defect began in another form. At the full cutoff and with opposite finite differences, 12 hops' r²SCAN prefactors moved by 0.08 of a decade (root mean square; 20%), but the harmonic approximation itself wasn't tested. Converged again in cells eight times as large, in r²SCAN at the lower cutoff, 61 barriers moved by 0.10 eV (root mean square; 12% of their mean), and most where the defect rearranges the film widely. Nine more had saddles whose filled level lay over r²SCAN's conduction edge or within 0.3 eV of it, and at least four of those ionised. Even with their electrons kept at the defect, the nine fell by 25% on average (17% in HSE06 at those structures), and two by over 75%. ", "lab_check": "Nothing that this method gives for defects in this film has been checked against measurements. Against six measured amorphous oxides with Sn or Mg, HSE06's gaps were on average 31% too narrow, and HISS's and DD-PBE0's 12 and 15% off (root mean squares). What follows is of the same method in oxides of In, Ga and Zn alone. We found no measured barrier or rate that is known to be this defect's, so these values are unchecked. Models of films' anneals and transistors' drift that were built on like calculations have missed their tests against measurements.", "cell": {"atoms": "In50 Sn10 O95", "side_Å": 12.59, "film's_density_g/cm³": 6.92}, "site": "cell 2, site 97 (In3Sn), an O that was chosen at random, apart from its cell's others", "charges": [{"charge": "+2", "start": {"vacant_O_site_in_the_perfect_film,_which_isn't_the_chosen_one": {"its_metals_(and_how_many_O_each_has)": "In at 2.11 Å (6 O), In at 2.15 Å (6 O), In at 2.20 Å (6 O), Sn at 2.21 Å (6 O)", "Bader_charge_e": -1.29, "electron's_potential_energy_over_the_mean_at_O_eV": 0.22}}, "search": "24 relaxations at neighbouring places, 41 NEBs and 46 saddles", "hops": [{"hop": "the vacancy moves", "saddles_on_the_way": 4, "film's_change": {"furthest_move": "O by 2.76 Å", "move_over_0.5_Å": "11 O, 3 In and 1 Sn", "bonds_broken": "7 In–O and 2 Sn–O", "bonds_made": "7 In–O and 3 Sn–O"}, "saddle": {"its_unstable_mode_moves_most": "O", "moving_O's_metals": "In at 2.06 Å (6 O), In at 2.16 Å (6 O), In at 2.33 Å (6 O), In at 2.64 Å (6 O)", "atoms_within_3.5_Å_of_the_moving_O_xyz": "O 0.00 0.00 0.00; In -1.35 -0.67 1.41; In 0.80 0.19 -2.00; In 1.89 0.91 1.03; In -1.93 1.58 -0.86; O 0.33 2.45 0.92; O -0.23 -2.84 -0.05; O -2.32 1.27 1.13; O -0.22 2.17 -1.90; O 1.97 -1.47 -1.58; O 2.30 1.51 -1.08; O 2.61 -1.02 1.41; In 1.17 -2.55 1.49; O -0.53 -1.40 -2.81; O -2.69 -1.84 -0.12; O -0.53 0.20 3.44", "imaginary_wavenumber_cm⁻¹": 86}, "end": {"metals_about_the_emptied_site": "In3"}, "end_over_the_start_eV": {"r²SCAN": -0.29, "HSE06": -0.18, "DD-PBE0": -0.19, "HISS": -0.01, "HSE06, relaxed": -0.21}, "barrier_eV": {"r²SCAN": 0.39, "HSE06": 0.57, "DD-PBE0": 0.55, "HISS": 0.79}, "barrier's_range_across_methods": {"eV": 0.4, "percent_of_their_mean": 70}, "repeats": [{"method": "r²SCAN in VASP 6.6.1, with its usual PAW potentials (In_d, Sn_d, O and H), at 600 eV and at the same k-point and structures. Where a filled level lies within 0.5 eV of the conduction edge, the lower of a singlet and a triplet is taken. A charged cell's PBEsol start warns of BRMIX, as it begins from neutral atoms.", "barrier_eV": 0.33}], "zero-point_change_eV": -0.06, "rates": {"100 °C": {"prefactor_THz": 13.0, "log10_of_the_rate_per_second": {"r²SCAN": 7.8, "HSE06": 5.4, "DD-PBE0": 5.7, "HISS": 2.4}, "range_in_decades": 5.4}, "250 °C": {"prefactor_THz": 10.0, "log10_of_the_rate_per_second": {"r²SCAN": 9.2, "HSE06": 7.5, "DD-PBE0": 7.7, "HISS": 5.3}, "range_in_decades": 3.9}, "400 °C": {"prefactor_THz": 8.9, "log10_of_the_rate_per_second": {"r²SCAN": 10.0, "HSE06": 8.7, "DD-PBE0": 8.8, "HISS": 7.0}, "range_in_decades": 3.0}}, "notes": ["At the saddle, relaxing in HSE06 led to another structure, with a move of 0.6 Å, so that has no value."]}, {"hop": "the vacancy moves", "saddles_on_the_way": 2, "at_the_highest": "a rearrangement on the way", "film's_change": {"furthest_move": "O by 2.00 Å", "move_over_0.5_Å": "6 O, 3 In and 1 Sn", "bonds_broken": "4 In–O and 1 Sn–O", "bonds_made": "8 In–O and 1 Sn–O"}, "saddle": {"its_unstable_mode_moves_most": "In", "moving_O's_metals": "In at 2.12 Å (6 O), In at 2.24 Å (6 O), In at 2.31 Å (6 O), In at 2.64 Å (6 O)", "atoms_within_3.5_Å_of_the_moving_O_xyz": "O 0.00 0.00 0.00; In -1.38 0.44 1.55; In 0.73 1.29 -1.69; In 1.11 -1.05 1.74; O 1.97 -0.35 -1.58; In 0.58 -1.87 -1.76; O -0.60 -0.27 -2.69; O 0.47 0.93 2.63; O -1.16 -1.67 2.01; O -2.82 -0.66 -0.01; O 2.84 0.09 1.38; In 2.00 2.04 1.42; Sn -2.53 -0.59 -2.01; O 1.73 -2.78 0.81; O 0.17 3.26 1.03; O 2.21 2.59 -0.78; O -1.78 -2.45 -1.73", "imaginary_wavenumber_cm⁻¹": 64}, "end": {"metals_about_the_emptied_site": "In2Sn"}, "end_over_the_start_eV": {"r²SCAN": 0.34, "HSE06": 0.46, "DD-PBE0": 0.45, "HISS": 0.6}, "barrier_eV": {"r²SCAN": 0.8, "HSE06": 0.91, "DD-PBE0": 0.89, "HISS": 1.06}, "barrier's_range_across_methods": {"eV": 0.26, "percent_of_their_mean": 28}, "zero-point_change_eV": -0.04, "other_saddles_that_slow_it": [{"over_r²SCAN's_highest_eV": {"r²SCAN": -0.05, "HSE06": -0.16, "DD-PBE0": -0.15, "HISS": -0.28}, "imaginary_wavenumber_cm⁻¹": 48, "zero-point_change_eV": 0.0, "prefactor_THz": {"100 °C": 1.9, "250 °C": 1.9, "400 °C": 1.9}}], "rates": {"100 °C": {"prefactor_THz": 22.0, "log10_of_the_rate_per_second": {"r²SCAN": 2.0, "HSE06": 1.1, "DD-PBE0": 1.2, "HISS": -0.9}, "range_in_decades": 2.9}, "250 °C": {"prefactor_THz": 19.0, "log10_of_the_rate_per_second": {"r²SCAN": 5.0, "HSE06": 4.4, "DD-PBE0": 4.5, "HISS": 3.1}, "range_in_decades": 1.9}, "400 °C": {"prefactor_THz": 18.0, "log10_of_the_rate_per_second": {"r²SCAN": 6.6, "HSE06": 6.3, "DD-PBE0": 6.3, "HISS": 5.3}, "range_in_decades": 1.3}}, "notes": ["At the saddle, relaxing in HSE06 led to another structure, with a move of 0.8 Å, so that has no value.", "At the end, relaxing in HSE06 led to another structure, with a move of 1.7 Å, so that has no value.", "Its rates count the other saddle given too, while the barrier and the prefactor beside them are those of r²SCAN's highest alone. A height over it is from single points at both saddles, as the search left them, with spin tested only at a narrow gap."]}, {"hop": "the vacancy moves", "saddles_on_the_way": 2, "film's_change": {"furthest_move": "O by 2.44 Å", "move_over_0.5_Å": "22 O, 11 In and 1 Sn", "bonds_broken": "19 In–O and 2 Sn–O", "bonds_made": "19 In–O and 2 Sn–O"}, "saddle": {"its_unstable_mode_moves_most": "O", "moving_O's_metals": "In at 2.04 Å (6 O), In at 2.11 Å (5 O)", "atoms_within_3.5_Å_of_the_moving_O_xyz": "O 0.00 0.00 0.00; In -1.59 1.24 0.32; In 0.15 -1.92 -0.87; O 1.66 -2.01 0.71; In -0.87 -1.52 2.16; O -1.60 -2.35 0.31; O -1.68 0.65 -2.25; In -0.02 1.94 -2.18; O -0.32 2.35 1.76; O -1.96 0.33 2.22; O 1.45 0.42 -2.71; In 1.58 2.57 0.84; O 1.63 2.57 -1.18; O 0.50 -0.38 3.37; O -1.29 3.13 -0.78", "imaginary_wavenumber_cm⁻¹": 103}, "end": {"metals_about_the_emptied_site": "In4"}, "end_over_the_start_eV": {"r²SCAN": -0.42, "HSE06": -0.05, "DD-PBE0": -0.1, "HISS": 0.37, "HSE06, relaxed": -0.05}, "barrier_eV": {"r²SCAN": 0.99, "HSE06": 1.06, "DD-PBE0": 1.04, "HISS": 1.2, "HSE06, relaxed": 1.06}, "barrier's_range_across_methods": {"eV": 0.21, "percent_of_their_mean": 20}, "zero-point_change_eV": -0.05, "rates": {"100 °C": {"prefactor_THz": 270.0, "log10_of_the_rate_per_second": {"r²SCAN": 1.1, "HSE06": 0.2, "DD-PBE0": 0.4, "HISS": -1.8, "HSE06, relaxed": 0.1}, "range_in_decades": 2.8}, "250 °C": {"prefactor_THz": 240.0, "log10_of_the_rate_per_second": {"r²SCAN": 4.9, "HSE06": 4.2, "DD-PBE0": 4.4, "HISS": 2.8, "HSE06, relaxed": 4.2}, "range_in_decades": 2.0}, "400 °C": {"prefactor_THz": 230.0, "log10_of_the_rate_per_second": {"r²SCAN": 7.0, "HSE06": 6.5, "DD-PBE0": 6.6, "HISS": 5.4, "HSE06, relaxed": 6.4}, "range_in_decades": 1.6}}}]}, {"charge": "0", "start": {"vacant_O_site_in_the_perfect_film": {"its_metals_(and_how_many_O_each_has)": "In at 2.21 Å (6 O), In at 2.21 Å (6 O), In at 2.24 Å (6 O), Sn at 2.25 Å (6 O)", "Bader_charge_e": -1.28, "electron's_potential_energy_over_the_mean_at_O_eV": -0.24}, "trapped_electrons": {"of_the_highest_filled_level": "In with 4 O has 26% (and gains 0.96 e), In with 5 O has 7% (and gains 0.20 e)", "closest_of_those_metals": "In–In at 2.88 Å, against 3.41 in the perfect film"}}, "search": "16 relaxations at neighbouring places, 16 NEBs and 15 saddles", "ionising": "It can give electrons to the conduction band. In r²SCAN the lowest such way found has its top 0.70 eV over the start. That is only an upper bound, and has no rate, since the band lies well over its true edge at this k-point.", "hops": "None with a converged saddle and its electrons trapped all the way was found within about 3.5 eV, which doesn't show that there is none.", "notes": ["The search went on past any minimum in which its electrons stayed on the same two metals, or in the same lone pair of a Sn, Sb or Ge, and counted that as its own site."]}], "note_on_the_runs": "A run of rough relaxations has up to four, with the time of all and the steps of the longest.", "run_times": ["rough r²SCAN relaxations of a search, in our DFT code, 12 runs (154 atoms): 371 to 1,545 s each on 4 vCPUs (AMD EPYC, AMD EPYC 9755, Intel Xeon).", "rough r²SCAN bands, with their saddles and descents, in our DFT code, 57 runs (154 atoms): 183 to 3,359 s each on 4 vCPUs (AMD EPYC, AMD EPYC 9755, Intel Xeon).", "r²SCAN saddle search and single point, in our DFT code, 4 runs (154 atoms): 217 to 302 s each on 8 vCPUs (AMD EPYC 9755).", "single points in HSE06, DD-PBE0, HISS, with the search for lower states, in our DFT code, 6 runs (154 atoms): 36 to 80 s each on one H100.", "HSE06 saddle search and single point, in our DFT code, 3 runs (154 atoms): 28 to 66 s each on one H100.", "r²SCAN relaxation and single point, in our DFT code, 3 runs (154 atoms): 206 to 344 s each on 8 vCPUs (AMD EPYC, AMD EPYC 9755).", "HSE06 relaxation and single point, in our DFT code, 3 runs (154 atoms): 27 to 42 s each on one H100.", "the whole cell's rough r²SCAN force constants, by finite differences, in our DFT code, 7 runs (154 atoms): 145 to 193 s each on one H100.", "single points in r²SCAN, HSE06, DD-PBE0, HISS, with the search for lower states, in our DFT code, 6 runs (154 atoms): 37 to 60 s each on one H100."]}